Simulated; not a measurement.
{"series": "Single impacts of Ar on GaN(0001), with three Cl for every four top Ga atoms, along the normal, aimed at point 1 of an evenly scattered sequence", "what_changes": "the impact's energy", "about": "These values are gathered from the members' own records, and the series may have further members that aren't given here. A pair of members is compared in the methods that have both. The methods disagree on it if two put it in opposite orders, each by more than any stated margin, and it's otherwise too close to tell if one is within that margin. Signs are counted likewise. A percentage is null where the mean size is within the margin. Agreement between methods doesn't show that they're right.", "quantities": [{"quantity": "the share of its energy that the projectile takes away, in %", "methods_and_checks": ["Each value is from one trajectory of a neutral atom into a slab at rest, by Born–Oppenheimer dynamics in VASP in the functional that is named. It hasn't been checked against measurements. The periodic cells are small, which can change what leaves and the damage. Such cells were tested against much larger ones with Ar, on a learned potential. Where either cell lost an atom off its top, both lost as many in about 70%. The counts of broken bonds differed by 28% of their mean. Bonds are judged by distance."], "members": [{"member": "15 eV", "note": "In r²SCAN: The Ar is reflected, and keeps 2.29 eV (15.3% of its energy). Nothing else leaves within 338 fs. Its own record lists a doubt.", "r²SCAN": 15.3}, {"member": "25 eV", "note": "In r²SCAN: The Ar is reflected, and keeps 3.51 eV (14.0% of its energy). Nothing else leaves within 458 fs. Its own record lists a doubt.", "r²SCAN": 14.0}, {"member": "35 eV", "note": "In r²SCAN: The Ar is reflected, and keeps 5.80 eV (16.6% of its energy). Knocked off the top: Cl. Its own record lists a doubt.", "r²SCAN": 16.6, "PBEsol": 14.9, "RPBE": 19.6}, {"member": "50 eV", "note": "In r²SCAN: The Ar is reflected, and keeps 7.56 eV (15.1% of its energy). Knocked off the top: Cl. Its own record lists a doubt.", "r²SCAN": 15.1, "PBEsol": 12.8, "RPBE": 15.0}], "agreement": {"margin": 1.0, "all methods": {"on_each_member's_sign": {"agree": 2, "disagree": 0}, "on_each_pair's_order": {"agree": 1, "disagree": 0}}, "PBEsol against r²SCAN": {"on_each_member's_sign": {"agree": 2, "disagree": 0}, "on_each_pair's_order": {"agree": 1, "disagree": 0}, "mean_difference": -2.0, "mean_absolute_difference_as_percent_of_the_mean_size": 12.6, "mean_absolute_difference_in_changes_between_members_as_percent_of_their_mean_size": 40.0}, "RPBE against r²SCAN": {"on_each_member's_sign": {"agree": 2, "disagree": 0}, "on_each_pair's_order": {"agree": 1, "disagree": 0}, "mean_difference": 1.45, "mean_absolute_difference_as_percent_of_the_mean_size": 9.8, "mean_absolute_difference_in_changes_between_members_as_percent_of_their_mean_size": 206.7}}}, {"quantity": "the projectile's greatest depth beneath the host's highest atom, in Å", "methods_and_checks": ["Each value is from one trajectory of a neutral atom into a slab at rest, by Born–Oppenheimer dynamics in VASP in the functional that is named. It hasn't been checked against measurements."], "members": [{"member": "15 eV", "note": "Its own record lists a doubt.", "r²SCAN": -1.34}, {"member": "25 eV", "note": "Its own record lists a doubt.", "r²SCAN": -1.02}, {"member": "35 eV", "note": "Its own record lists a doubt.", "r²SCAN": -0.86, "PBEsol": -0.92, "RPBE": -0.85}, {"member": "50 eV", "note": "Its own record lists a doubt.", "r²SCAN": -0.72, "PBEsol": -0.82, "RPBE": -0.68}], "agreement": {"margin": 0.1, "all methods": {"on_each_member's_sign": {"agree": 2, "disagree": 0}, "on_each_pair's_order": {"agree": 0, "disagree": 0, "too_close_to_tell": 1}}, "PBEsol against r²SCAN": {"on_each_member's_sign": {"agree": 2, "disagree": 0}, "on_each_pair's_order": {"agree": 0, "disagree": 0, "too_close_to_tell": 1}, "mean_difference": -0.08, "mean_absolute_difference_as_percent_of_the_mean_size": 10.1, "mean_absolute_difference_in_changes_between_members_as_percent_of_their_mean_size": 28.6}, "RPBE against r²SCAN": {"on_each_member's_sign": {"agree": 2, "disagree": 0}, "on_each_pair's_order": {"agree": 1, "disagree": 0}, "mean_difference": 0.025, "mean_absolute_difference_as_percent_of_the_mean_size": 3.2, "mean_absolute_difference_in_changes_between_members_as_percent_of_their_mean_size": 21.4}}}, {"quantity": "the greatest kinetic energy of any of the slab's atoms, in eV", "methods_and_checks": ["Each value is from one trajectory of a neutral atom into a slab at rest, by Born–Oppenheimer dynamics in VASP in the functional that is named. It hasn't been checked against measurements."], "members": [{"member": "15 eV", "note": "Its own record lists a doubt.", "r²SCAN": 4.1}, {"member": "25 eV", "note": "Its own record lists a doubt.", "r²SCAN": 6.17}, {"member": "35 eV", "note": "Its own record lists a doubt.", "r²SCAN": 7.59, "PBEsol": 7.73, "RPBE": 8.07}, {"member": "50 eV", "note": "Its own record lists a doubt.", "r²SCAN": 10.84, "PBEsol": 14.66, "RPBE": 9.45}], "agreement": {"margin": 0.2, "all methods": {"on_each_member's_sign": {"agree": 2, "disagree": 0}, "on_each_pair's_order": {"agree": 1, "disagree": 0}}, "PBEsol against r²SCAN": {"on_each_member's_sign": {"agree": 2, "disagree": 0}, "on_each_pair's_order": {"agree": 1, "disagree": 0}, "mean_difference": 1.98, "mean_absolute_difference_as_percent_of_the_mean_size": 21.5, "mean_absolute_difference_in_changes_between_members_as_percent_of_their_mean_size": 113.2}, "RPBE against r²SCAN": {"on_each_member's_sign": {"agree": 2, "disagree": 0}, "on_each_pair's_order": {"agree": 1, "disagree": 0}, "mean_difference": -0.455, "mean_absolute_difference_as_percent_of_the_mean_size": 10.1, "mean_absolute_difference_in_changes_between_members_as_percent_of_their_mean_size": 57.5}}}, {"quantity": "the potential energy at the step with the greatest force on the projectile, in eV", "methods_and_checks": ["Single points in VASP on structures from one r²SCAN trajectory for each member, counted from the slab at rest and the projectile far away. All the methods share those structures, and what an impact leaves is partly chance, so their agreement doesn't make a jump between members a trend. No such energy has been checked against a measurement."], "members": [{"member": "15 eV", "note": "Its own record lists a doubt.", "r²SCAN": 4.94, "r²SCAN+rVV10": 4.77, "PBEsol": 4.4, "RPBE": 5.33}, {"member": "25 eV", "note": "Its own record lists a doubt.", "r²SCAN": 11.16, "r²SCAN+rVV10": 10.9, "PBEsol": 10.22, "RPBE": 12.22}, {"member": "35 eV", "note": "Its own record lists a doubt.", "r²SCAN": 14.53, "r²SCAN+rVV10": 14.28, "PBEsol": 13.48, "RPBE": 15.55}, {"member": "50 eV", "note": "Its own record lists a doubt.", "r²SCAN": 18.0, "r²SCAN+rVV10": 17.74, "PBEsol": 16.92, "RPBE": 18.98}], "agreement": {"margin": 0.2, "all methods": {"on_each_member's_sign": {"agree": 4, "disagree": 0}, "on_each_pair's_order": {"agree": 6, "disagree": 0}}, "r²SCAN+rVV10 against r²SCAN": {"on_each_member's_sign": {"agree": 4, "disagree": 0}, "on_each_pair's_order": {"agree": 6, "disagree": 0}, "mean_difference": -0.235, "mean_absolute_difference_as_percent_of_the_mean_size": 1.9, "mean_absolute_difference_in_changes_between_members_as_percent_of_their_mean_size": 0.7}, "PBEsol against r²SCAN": {"on_each_member's_sign": {"agree": 4, "disagree": 0}, "on_each_pair's_order": {"agree": 6, "disagree": 0}, "mean_difference": -0.902, "mean_absolute_difference_as_percent_of_the_mean_size": 7.4, "mean_absolute_difference_in_changes_between_members_as_percent_of_their_mean_size": 4.1}, "RPBE against r²SCAN": {"on_each_member's_sign": {"agree": 4, "disagree": 0}, "on_each_pair's_order": {"agree": 6, "disagree": 0}, "mean_difference": 0.863, "mean_absolute_difference_as_percent_of_the_mean_size": 7.1, "mean_absolute_difference_in_changes_between_members_as_percent_of_their_mean_size": 4.8}}}]}